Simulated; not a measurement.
{"formula": "La5GeBi2", "space_group": "Pnma", "property": "magnetic ground state among collinear orders", "method": {"name": "r²SCAN+rVV10", "program": "dft", "known_error": "On metals with no moment on V to Ni or in an f shell in our tests, it told rightly whether a magnet has a net moment or is an antiferromagnet in 4 of 7, gave moments to 7 of 18 that have no magnetic order, and made weak magnets' moments several times too large. Its competing phases and elements may have used any of our builds. Put on one zero, their energies agreed within 0.13 meV per atom in nine of ten, but about one magnetic run in fifty ended in another state."}, "notes": ["The moments are spins alone, and a site's is that within a sphere whose radius is about 0.4 of its atom's shortest bond.", "A label such as La1 counts that element's sites, in the structure's order.", "The values with spin–orbit coupling rest on a further run, with no atom moved and the spins started along c. All the others leave it out.", "r²SCAN+rVV10 can give a metal moments that are too large, or that the real one lacks, and can choose the wrong order."], "caution": "Some of these results are doubtful; see the notes after them.", "values": {"magnetic_order": "antiferromagnetic", "kind_of_order_is_decided_in_this_method": false, "net_moment_μB_per_formula_unit": 0.0, "site_moments_μB": {"La1": [0.21, -0.21], "La2": [0.08, -0.08], "La4": [0.24, -0.24]}, "with_spin_orbit": {"sizes_of_spin_moments_μB": {"La": {"from": 0.01, "to": 0.24}}}, "without_it_on_the_same_k_points": {"sizes_of_spin_moments_μB": {"La": {"from": 0.01, "to": 0.24}}}, "list_of_orders": [{"order": "the ground state's order (spins opposed in none of the La4–La4 pairs at 3.59 Å, none of the La1–La4 pairs at 3.82 Å, all at 6.24 Å and all of the La4–La4 pairs at 6.49 Å)", "energy_meV_per_magnetic_atom": -0.5}, {"order": "parallel spins", "energy_meV_per_magnetic_atom": 0}, {"order": "spins opposed in half of the La4–La4 pairs at 3.59 Å, half of the La1–La4 pairs at 3.82 Å, all at 6.24 Å and 3/4 of the La4–La4 pairs at 6.49 Å (0.2 μB on only 2/5 of the La)", "energy_meV_per_magnetic_atom": 2.6}, {"order": "spins opposed in all of the La4–La4 pairs at 3.59 Å, all of the La1–La4 pairs at 3.82 Å, all at 6.24 Å and half of the La4–La4 pairs at 6.49 Å (0.2 μB on only 3/10 of the La)", "energy_meV_per_magnetic_atom": 8.4}]}, "structure": {"cell": {"a": 12.763, "b": 9.715, "c": 8.454}, "sites": [["La", "4c", -0.0002, 0.25, 0.0327], ["La", "4c", 0.2118, 0.25, 0.3423], ["La", "4c", 0.296, 0.25, 0.8632], ["La", "8d", 0.0604, 0.0483, 0.6844], ["Ge", "4c", 0.4761, 0.25, 0.0953], ["Bi", "8d", 0.175, 0.5071, 0.0721]], "relaxed_in": "r²SCAN+rVV10", "starting_structure": "a guess, made by putting other elements into another crystal's structure, and relaxing or resizing it with learned potentials"}, "ground_state": {"method": "r²SCAN+rVV10", "program": "dft", "energy_above_hull_meV_per_atom": 0}, "notes_on_the_results": {"notes": ["By their coarse meshes of k-points, the list's energies can be several meV off.", "The magnetic order is undecided, since the lowest states are too close to rank with confidence. One of them has a net moment of 3.1 μB per formula unit, and the values are for another. Spins are parallel out to 5.97 Å, and opposed in all of the La1–La4 pairs at 6.22 Å and in all at 6.45 Å. The spins form alternating (001) layers, 1.1 to 1.6 Å apart.", "This is the lowest state found from 88 collinear starts. The list's distances and energies, per magnetic atom, are from rougher runs with fewer k-points, on the structure relaxed from parallel spins. With the two compared states relaxed and with the full k-points, this state lies 3.1 meV per magnetic atom below parallel spins. The list leaves out further states, from +5.4 up. The atoms that count as magnetic here are 3/5 of the La."]}}